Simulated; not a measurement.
{"series": "Wet etching by water, helped by HF, with 3 further water molecules: Si–NH₂, with NH₂ or OH on the centre", "what_changes": "the number of OH groups on the centre", "about": "These values are gathered from the members' own records, and the series may have further members that aren't given here. A pair of members is compared in the methods that have both. The methods disagree on it if two put it in opposite orders, each by more than any stated margin, and it's otherwise too close to tell if one is within that margin. Signs are counted likewise. A percentage is null where the mean size is within the margin. Agreement between methods doesn't show that they're right.", "quantities": [{"quantity": "the free-energy barrier at 25 °C, in kJ/mol, as the largest rise from the separate reactants, their complex or an intermediate", "methods_and_checks": ["Each cluster is a free molecule, whose name gives the bond that breaks after a dash, or as atoms 1 and 2 of its SMILES, and one step's rate isn't a film's etch rate. The functionals' values are def2-TZVPD single points by PySCF 2.15.1, in SMD water unless another continuum is named, on B3LYP-D4's structures, which a learned potential proposed, and with B3LYP-D4's vibrations. Any CCSD(T) is Psi4 1.11's DLPNO, with MP2's correction to the basis limit and ωB97M-V's solvation. The separate reactants are the cluster alone, and the etchant with its waters, each at 1 mol/L but for water, which is pure. Every method's barrier is along the path whose top is the lowest found by ωB97M-V, though it may start from a minimum beside that path, and every method's highest free energy is on that same path, which needn't be the lowest by the other methods. These calculations missed their check against measurements. ωB97M-V's barriers are 13 kJ/mol (17%) off on average for molecules in water, and order 49 of 53 clearly different pairs rightly, but its differences are about as far off as the measured ones are large. Against films' etch rates it's 27 kJ/mol (30%) off for Si, Ge and their compounds, and 44 (54%) too low for metals' oxides. It orders only 24 of 35 clear pairs of films rightly, and wrongly makes nitride faster than silica in dilute HF, and Ge slower than Si in H₂O₂.", "Water's own path also runs in such a bath, so a barrier above water's doesn't mean that this etchant slows the step."], "members": [{"member": "Si(NH₂)₃–NH₂", "note": "Associative. Its record lists a doubt.", "ωB97M-V": 39.5, "PBE0-D3(BJ)": 40.8, "r²SCAN-D4": 40.4, "LC-ωPBE-D3(BJ)": 46.5, "CCSD(T)": 46.0, "ωB97M-V in C-PCM": 34.8}, {"member": "Si(OH)₃–NH₂", "note": "Associative. Its record lists a doubt.", "ωB97M-V": 13.5, "PBE0-D3(BJ)": 21.3, "r²SCAN-D4": 15.7, "LC-ωPBE-D3(BJ)": 16.9, "CCSD(T)": 21.1, "ωB97M-V in C-PCM": 13.6}], "agreement": {"margin": 4.0, "all methods": {"on_each_member's_sign": {"agree": 2, "disagree": 0}, "on_each_pair's_order": {"agree": 1, "disagree": 0}}, "PBE0-D3(BJ) against ωB97M-V": {"on_each_member's_sign": {"agree": 2, "disagree": 0}, "on_each_pair's_order": {"agree": 1, "disagree": 0}, "mean_difference": 4.55, "mean_absolute_difference_as_percent_of_the_mean_size": 17.2, "mean_absolute_difference_in_changes_between_members_as_percent_of_their_mean_size": 25.0}, "r²SCAN-D4 against ωB97M-V": {"on_each_member's_sign": {"agree": 2, "disagree": 0}, "on_each_pair's_order": {"agree": 1, "disagree": 0}, "mean_difference": 1.55, "mean_absolute_difference_as_percent_of_the_mean_size": 5.8, "mean_absolute_difference_in_changes_between_members_as_percent_of_their_mean_size": 5.0}, "LC-ωPBE-D3(BJ) against ωB97M-V": {"on_each_member's_sign": {"agree": 2, "disagree": 0}, "on_each_pair's_order": {"agree": 1, "disagree": 0}, "mean_difference": 5.2, "mean_absolute_difference_as_percent_of_the_mean_size": 19.6, "mean_absolute_difference_in_changes_between_members_as_percent_of_their_mean_size": 13.8}, "CCSD(T) against ωB97M-V": {"on_each_member's_sign": {"agree": 2, "disagree": 0}, "on_each_pair's_order": {"agree": 1, "disagree": 0}, "mean_difference": 7.05, "mean_absolute_difference_as_percent_of_the_mean_size": 26.6, "mean_absolute_difference_in_changes_between_members_as_percent_of_their_mean_size": 4.2}, "ωB97M-V in C-PCM against ωB97M-V": {"on_each_member's_sign": {"agree": 2, "disagree": 0}, "on_each_pair's_order": {"agree": 1, "disagree": 0}, "mean_difference": -2.3, "mean_absolute_difference_as_percent_of_the_mean_size": 9.1, "mean_absolute_difference_in_changes_between_members_as_percent_of_their_mean_size": 18.5}}}, {"quantity": "the path's highest free energy above the separate reactants at 25 °C, in kJ/mol", "methods_and_checks": ["Each cluster is a free molecule, whose name gives the bond that breaks after a dash, or as atoms 1 and 2 of its SMILES, and one step's rate isn't a film's etch rate. The functionals' values are def2-TZVPD single points by PySCF 2.15.1, in SMD water unless another continuum is named, on B3LYP-D4's structures, which a learned potential proposed, and with B3LYP-D4's vibrations. Any CCSD(T) is Psi4 1.11's DLPNO, with MP2's correction to the basis limit and ωB97M-V's solvation. The separate reactants are the cluster alone, and the etchant with its waters, each at 1 mol/L but for water, which is pure. Every method's barrier is along the path whose top is the lowest found by ωB97M-V, though it may start from a minimum beside that path, and every method's highest free energy is on that same path, which needn't be the lowest by the other methods. These calculations missed their check against measurements. ωB97M-V's barriers are 13 kJ/mol (17%) off on average for molecules in water, and order 49 of 53 clearly different pairs rightly, but its differences are about as far off as the measured ones are large. Against films' etch rates it's 27 kJ/mol (30%) off for Si, Ge and their compounds, and 44 (54%) too low for metals' oxides. It orders only 24 of 35 clear pairs of films rightly, and wrongly makes nitride faster than silica in dilute HF, and Ge slower than Si in H₂O₂.", "Water's own path also runs in such a bath, so a barrier above water's doesn't mean that this etchant slows the step."], "members": [{"member": "Si(NH₂)₃–NH₂", "ωB97M-V": 19.4, "PBE0-D3(BJ)": 22.6, "r²SCAN-D4": 15.4, "LC-ωPBE-D3(BJ)": 20.2, "CCSD(T)": 29.0, "ωB97M-V in C-PCM": 34.8}, {"member": "Si(OH)₃–NH₂", "ωB97M-V": 13.5, "PBE0-D3(BJ)": 14.7, "r²SCAN-D4": 4.8, "LC-ωPBE-D3(BJ)": 16.5, "CCSD(T)": 21.1, "ωB97M-V in C-PCM": 13.6}], "agreement": {"margin": 4.0, "all methods": {"on_each_member's_sign": {"agree": 2, "disagree": 0}, "on_each_pair's_order": {"agree": 0, "disagree": 0, "too_close_to_tell": 1}}, "PBE0-D3(BJ) against ωB97M-V": {"on_each_member's_sign": {"agree": 2, "disagree": 0}, "on_each_pair's_order": {"agree": 1, "disagree": 0}, "mean_difference": 2.2, "mean_absolute_difference_as_percent_of_the_mean_size": 13.4, "mean_absolute_difference_in_changes_between_members_as_percent_of_their_mean_size": 33.9}, "r²SCAN-D4 against ωB97M-V": {"on_each_member's_sign": {"agree": 2, "disagree": 0}, "on_each_pair's_order": {"agree": 1, "disagree": 0}, "mean_difference": -6.35, "mean_absolute_difference_as_percent_of_the_mean_size": 38.6, "mean_absolute_difference_in_changes_between_members_as_percent_of_their_mean_size": 79.7}, "LC-ωPBE-D3(BJ) against ωB97M-V": {"on_each_member's_sign": {"agree": 2, "disagree": 0}, "on_each_pair's_order": {"agree": 0, "disagree": 0, "too_close_to_tell": 1}, "mean_difference": 1.9, "mean_absolute_difference_as_percent_of_the_mean_size": 11.6, "mean_absolute_difference_in_changes_between_members_as_percent_of_their_mean_size": 37.3}, "CCSD(T) against ωB97M-V": {"on_each_member's_sign": {"agree": 2, "disagree": 0}, "on_each_pair's_order": {"agree": 1, "disagree": 0}, "mean_difference": 8.6, "mean_absolute_difference_as_percent_of_the_mean_size": 52.3, "mean_absolute_difference_in_changes_between_members_as_percent_of_their_mean_size": 33.9}, "ωB97M-V in C-PCM against ωB97M-V": {"on_each_member's_sign": {"agree": 2, "disagree": 0}, "on_each_pair's_order": {"agree": 1, "disagree": 0}, "mean_difference": 7.75, "mean_absolute_difference_as_percent_of_the_mean_size": 47.1, "mean_absolute_difference_in_changes_between_members_as_percent_of_their_mean_size": 259.3}}}]}